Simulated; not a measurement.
{"series": "Crystals of Ni and P", "what_changes": "the composition, and with it the structure", "about": "These values are gathered from the members' own records, and the series may have further members that aren't given here. A pair of members is compared in the methods that have both. The methods disagree on it if two put it in opposite orders, each by more than any stated margin, and it's otherwise too close to tell if one is within that margin. Signs are counted likewise. A percentage is null where the mean size is within the margin. Agreement between methods doesn't show that they're right.", "quantities": [{"quantity": "the static energy of formation from the elements, in eV an atom", "methods_and_checks": ["Plane-wave PAW DFT, with no Hubbard U or spin–orbit coupling. rev-vdW-DF2 made the structures, and the other functionals are single points on those. Each energy had a search for lower electronic states, and is extrapolated to no smearing. optB88-vdW is close kin to rev-vdW-DF2, so their agreement shows little, and RPBE has no dispersion, which leaves layered and molecular crystals strained or unbound. P is counted from black phosphorus. This sort of solid hasn't been checked against measurements here."], "members": [{"member": "Ni3P in I-4 (82)", "rev-vdW-DF2": -0.44, "r²SCAN+rVV10": -0.445, "optB88-vdW": -0.395, "RPBE": -0.427}, {"member": "Ni5P2 in P6_3cm (185)", "rev-vdW-DF2": -0.455, "r²SCAN+rVV10": -0.47, "optB88-vdW": -0.401, "RPBE": -0.436}, {"member": "Ni12P5 in I4/m (87)", "rev-vdW-DF2": -0.476, "r²SCAN+rVV10": -0.494, "optB88-vdW": -0.427, "RPBE": -0.461}, {"member": "Ni2P in P-62m (189)", "rev-vdW-DF2": -0.479, "r²SCAN+rVV10": -0.503, "optB88-vdW": -0.428, "RPBE": -0.462}, {"member": "Ni5P4 in P6_3mc (186)", "rev-vdW-DF2": -0.49, "r²SCAN+rVV10": -0.515, "optB88-vdW": -0.445, "RPBE": -0.465}, {"member": "NiP in Pbca (61)", "rev-vdW-DF2": -0.457, "r²SCAN+rVV10": -0.481, "optB88-vdW": -0.417, "RPBE": -0.427}, {"member": "NiP2 in Pa-3 (205)", "rev-vdW-DF2": -0.428, "r²SCAN+rVV10": -0.447, "optB88-vdW": -0.389, "RPBE": -0.372}, {"member": "NiP3 in Im-3 (204)", "rev-vdW-DF2": -0.328, "r²SCAN+rVV10": -0.346, "optB88-vdW": -0.292, "RPBE": -0.31}], "agreement": {"margin": 0.01, "all methods": {"on_each_member's_sign": {"agree": 8, "disagree": 0}, "on_each_pair's_order": {"agree": 20, "disagree": 0, "too_close_to_tell": 8}}, "r²SCAN+rVV10 against rev-vdW-DF2": {"on_each_member's_sign": {"agree": 8, "disagree": 0}, "on_each_pair's_order": {"agree": 25, "disagree": 0, "too_close_to_tell": 3}, "mean_difference": -0.0185, "mean_absolute_difference_as_percent_of_the_mean_size": 4.2, "mean_absolute_difference_in_changes_between_members_as_percent_of_their_mean_size": 13.6}, "optB88-vdW against rev-vdW-DF2": {"on_each_member's_sign": {"agree": 8, "disagree": 0}, "on_each_pair's_order": {"agree": 23, "disagree": 0, "too_close_to_tell": 5}, "mean_difference": 0.0449, "mean_absolute_difference_as_percent_of_the_mean_size": 10.1, "mean_absolute_difference_in_changes_between_members_as_percent_of_their_mean_size": 14.2}, "RPBE against rev-vdW-DF2": {"on_each_member's_sign": {"agree": 8, "disagree": 0}, "on_each_pair's_order": {"agree": 22, "disagree": 0, "too_close_to_tell": 6}, "mean_difference": 0.0241, "mean_absolute_difference_as_percent_of_the_mean_size": 5.4, "mean_absolute_difference_in_changes_between_members_as_percent_of_their_mean_size": 26.8}}}]}